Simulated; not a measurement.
{"material": "F-43m GaP(110) on Pnma ThSe₂(100)", "family": "junctions of semiconductors and insulators", "design": {"substrate": "ThSe2", "film": "GaP", "fit": 1}, "method": "One abrupt interface between two stoichiometric slabs in vacuum, at 0 K, with the film strained to the substrate. Indices are on the axes of each space group's standard setting. Each crystal was relaxed beforehand in r²SCAN+rVV10 in VASP. The learned potential PET-MAD ranked its faces and endings, and with D3 chose the arrangement, and but for magnetic metals and some other magnets set the film's thinning and inner displacements and each slab's far face, which DFT holds as they are. r²SCAN+rVV10 in our DFT code (PAW, 480 eV, dipole correction) relaxed up to 6 Å on each side of the interface, and the same atoms of each slab alone, for up to three pairs of endings. The values are those of the pair with the highest work of separation less the cost of its two cuts, which is the potential's less what the bare slabs gain in DFT. Band edges are those of the unstrained bulk crystals in HSE06, plus any spin–orbit shift from r²SCAN in VASP, lined up by the atoms' potentials in each slab's middle, and followed to the interface along any field there.", "check_against_measurements": {"summary": "The valence offsets were compared with published measurements on 103 pairs, whatever face was measured, and the conduction offsets on 40, many of them derived from measured gaps. They were 0.91 and 0.93 eV off (root mean square). Half of the valence offsets were within 0.38 eV, but 19 missed by over 1 eV, and the worst by 3.9 eV. Sorted afterwards, those with a face that is said to be made neutral by a partly filled plane, or with a warning of a field, did no better than predicting no change, and those with a gap of over 6 eV were about 1.2 eV off. The work and the dipole are unchecked. About a fifth of the library was added after this comparison: most of its magnets, ordered alloys and semimetals, every crystal of over 24 atoms, and those with Pr, Nd or a noble gas.", "properties": {"valence offset": {"bar": "missed, with a mean error in a change of 0.92 eV, against a bar of 0.35 and 1.76 for predicting no change", "least_change_taken_as_resolved": "0.95 eV"}, "conduction offset": {"bar": "missed, with a mean error in a change of 0.70 eV, against a bar of 0.35 and 1.42 for predicting no change", "least_change_taken_as_resolved": "0.95 eV"}}}, "known_limit": "Our DFT code often warns that a k-mesh, which is shifted off Γ, lacks the crystal's symmetry. For 107 bulk crystals with that warning, the HSE06 gaps were within 0.1 eV of VASP's. Its effect on the slabs is untested.", "warnings": ["Nothing tests how far the two crystals would react in time, or whether this interface could be grown. Other faces, endings or oxygen contents can give very different values."], "caution": "Some of these results are doubtful; see the notes after them.", "substrate": {"formula": "ThSe2", "space_group": "Pnma", "lattice_lengths_A": [7.611, 4.432, 9.085], "face": "(100)", "cells_in_the_ending": 1, "outer_planes_before_relaxing": "Se, Se at 1.3 Å, Th₂ at 2.1 Å, Se at 3.0 Å", "on_the_relaxed_bare_face": "each element's outermost atom lies at a depth of 0.0 Å for Se and 1.7 Å for Th", "hse06_gap_eV": 1.05, "r2scan_rvv10_gap_without_spin_orbit_coupling_eV": 0.93, "spin_orbit_coupling_included": true, "bare_ionisation_energy_eV": 6.29, "bare_electron_affinity_eV": 5.24}, "film": {"formula": "GaP", "space_group": "F-43m", "lattice_lengths_A": [5.434, 5.434, 5.434], "face": "(110)", "cells_in_the_ending": 1, "outer_planes_before_relaxing": "GaP, GaP at 1.9 Å", "on_the_relaxed_bare_face": "each element's outermost atom lies at a depth of 0.0 Å for P and 0.6 Å for Ga", "note": "The lattice lengths are the unstrained crystal's, and the bare levels the strained film's.", "hse06_gap_eV": 2.21, "r2scan_rvv10_gap_without_spin_orbit_coupling_eV": 1.79, "spin_orbit_coupling_included": true, "bare_ionisation_energy_eV": 5.69, "bare_electron_affinity_eV": 3.48}, "fit": "6 cells of GaP(110) on 3 of ThSe₂(100), with [1-1-1] along [001], in 120.8 Å² and 228 atoms; the film is strained by −0.1% and −3.5% in the plane and +1.0% along its normal", "values": {"valence_offset_eV": -0.21, "conduction_offset_eV": 0.95, "work_of_separation_J_per_m2": 0.4, "shortest_distance_across_A": 2.33, "interface_dipole_eV": -0.81, "alignment": "straddling (type I), with the lower conduction edge in ThSe₂ and the higher valence edge in ThSe₂"}, "standard_errors": {}, "definitions": {"valence_offset_eV": "The film's valence edge less the substrate's.", "conduction_offset_eV": "The film's conduction edge less the substrate's.", "work_of_separation_J_per_m2": "The energy to part the interface into two relaxed slabs, with the film still strained.", "shortest_distance_across_A": "The shortest distance between an atom of the substrate and one of the film.", "interface_dipole_eV": "How far joining raises the film's levels against the substrate's, from where a common vacuum level puts them."}, "search": ["the learned potential PET-MAD, with D3's dispersion, relaxed 32 placings, and has a work of separation of 0.57 J/m² for this one", "ThSe₂ ends, before relaxing and in one cell of its face, in Se, Se at 1.3 Å, Th₂ at 2.1 Å, Se at 3.0 Å", "GaP ends, before relaxing and in one cell of its face, in GaP, GaP at 1.9 Å"], "other_endings": [], "bonding": "shortest distance across 2.33 Å (P–Se, the film's atom first); contacts within 1.17 times their covalent radii and 0.7 Å of both atoms' shortest: P–Se 0.8 per nm² at 2.33 Å, Ga–Se 4.1 per nm² at 2.42–2.65 Å, P–Th 3.3 per nm² at 2.84–3.28 Å", "structure": {"cell_A": [[0.0, 9.085, 0.0], [-13.297, 0.0, 0.0], [0.0, 0.0, 56.0]], "symbols": "Se Se Th Th Se Se Se Se Th Th Se Se Se Se Th Th Se Se Se Se Th Th Se Se Se Se Th Th Se Se Se Se Th Th Se Se Se Se Th Th Se Se Se Se Th Th Se Se Se Se Th Th Se Se Se Se Th Th Se Se Se Se Th Th Se Se Se Se Th Th Se Se Se Se Th Th Se Se Se Se Th Th Se Se Se Se Th Th Se Se Se Se Th Th Se Se Se Se Th Th Se Se Se Se Th Th Se Se Ga P Ga P Ga P Ga P Ga P Ga P Ga P Ga P Ga P Ga P Ga P Ga P Ga P Ga P Ga P Ga P Ga P Ga P Ga P Ga P Ga P Ga P Ga P Ga P Ga P Ga P Ga P Ga P Ga P Ga P Ga P Ga P Ga P Ga P Ga P Ga P Ga P Ga P Ga P Ga P Ga P Ga P Ga P Ga P Ga P Ga P Ga P Ga P Ga P Ga P Ga P Ga P Ga P Ga P Ga P Ga P Ga P Ga P Ga P Ga P", "substrate_atoms": 108, "positions_from_the_learned_potential_A": [[-5.54, 1.84, 7.01], [-7.76, 4.71, 7.63], [-5.54, 5.6, 9.16], [-7.75, 1.56, 8.75], [-5.53, 8.45, 9.36], [-5.54, 3.06, 10.6], [-7.76, 6.16, 11.19], [-7.76, 0.64, 11.75], [-5.54, 7.98, 12.69], [-7.76, 3.44, 12.72], [-5.54, 5.18, 13.54], [-5.54, 1.49, 14.39], [-7.76, 7.59, 14.83], [-7.76, 3.9, 15.68], [-5.54, 5.64, 16.5], [-7.76, 1.1, 16.53], [-5.54, 8.45, 17.35], [-5.54, 3.05, 18.2], [-7.76, 6.04, 18.63], [-7.76, 0.64, 19.48], [-5.54, 7.98, 20.3], [-7.76, 3.44, 20.33], [-5.54, 5.18, 21.15], [-5.54, 1.49, 22.0], [-7.76, 7.59, 22.44], [-7.76, 3.9, 23.29], [-5.54, 5.64, 24.11], [-7.92, 1.16, 24.3], [-5.68, 8.46, 24.82], [-5.8, 2.98, 25.63], [-7.84, 5.92, 26.26], [-7.8, 0.61, 27.64], [-5.69, 7.63, 27.59], [-7.35, 3.55, 28.11], [-4.92, 4.97, 28.61], [-7.56, 6.46, 29.45], [-1.1, 1.84, 7.01], [-3.32, 4.71, 7.63], [-1.11, 5.6, 9.16], [-3.32, 1.56, 8.75], [-1.1, 8.45, 9.36], [-1.11, 3.06, 10.6], [-3.32, 6.16, 11.19], [-3.32, 0.64, 11.75], [-1.11, 7.98, 12.69], [-3.32, 3.44, 12.72], [-1.11, 5.18, 13.54], [-1.11, 1.49, 14.39], [-3.32, 7.59, 14.83], [-3.32, 3.9, 15.68], [-1.11, 5.64, 16.5], [-3.32, 1.1, 16.53], [-1.11, 8.45, 17.35], [-1.11, 3.05, 18.2], [-3.32, 6.04, 18.63], [-3.32, 0.64, 19.48], [-1.11, 7.98, 20.3], [-3.32, 3.44, 20.33], [-1.11, 5.18, 21.15], [-1.11, 1.49, 22.0], [-3.32, 7.59, 22.44], [-3.32, 3.9, 23.29], [-1.11, 5.64, 24.11], [-3.28, 0.94, 24.02], [-0.91, 8.49, 25.3], [-0.78, 2.75, 25.87], [-3.3, 6.29, 25.99], [-3.81, 0.77, 27.15], [-1.38, 0.03, 28.45], [-3.32, 3.56, 26.9], [-1.98, 3.0, 29.39], [-3.91, 8.1, 29.89], [-9.97, 1.84, 7.01], [-12.19, 4.71, 7.63], [-9.97, 5.6, 9.16], [-12.19, 1.56, 8.75], [-9.97, 8.45, 9.36], [-9.97, 3.06, 10.6], [-12.19, 6.16, 11.19], [-12.19, 0.64, 11.75], [-9.97, 7.98, 12.69], [-12.19, 3.44, 12.72], [-9.97, 5.18, 13.54], [-9.97, 1.49, 14.39], [-12.19, 7.59, 14.83], [-12.19, 3.9, 15.68], [-9.97, 5.64, 16.5], [-12.19, 1.1, 16.53], [-9.97, 8.45, 17.35], [-9.97, 3.05, 18.2], [-12.19, 6.04, 18.63], [-12.19, 0.64, 19.48], [-9.97, 7.98, 20.3], [-12.19, 3.44, 20.33], [-9.97, 5.18, 21.15], [-9.97, 1.49, 22.0], [-12.19, 7.59, 22.44], [-12.19, 3.9, 23.29], [-9.97, 5.64, 24.11], [-12.1, 1.11, 24.08], [-10.11, 8.44, 25.32], [-9.98, 2.88, 25.73], [-11.97, 5.85, 26.33], [-11.79, 0.8, 28.82], [-10.06, 7.35, 28.19], [-12.61, 3.73, 28.3], [-9.94, 4.22, 29.03], [-0.19, 6.52, 29.23], [-9.33, 1.38, 48.37], [-9.16, 3.57, 48.99], [-10.11, 4.19, 46.91], [-7.91, 0.45, 46.8], [-9.03, 1.17, 44.86], [-9.04, 3.48, 44.91], [-10.12, 4.18, 42.95], [-7.91, 0.44, 42.95], [-9.02, 1.16, 41.01], [-9.02, 3.46, 41.01], [-10.12, 4.18, 39.07], [-7.91, 0.44, 39.07], [-9.02, 1.16, 37.13], [-9.02, 3.46, 37.13], [-10.12, 4.21, 35.19], [-7.92, 0.45, 35.18], [-8.99, 1.2, 33.21], [-9.02, 3.52, 33.22], [-10.33, 4.47, 31.52], [-8.09, 0.56, 31.14], [-2.68, 1.38, 48.37], [-2.51, 3.57, 48.99], [-3.47, 4.19, 46.91], [-1.26, 0.45, 46.8], [-2.38, 1.17, 44.86], [-2.39, 3.48, 44.91], [-3.48, 4.18, 42.95], [-1.26, 0.44, 42.95], [-2.37, 1.16, 41.01], [-2.37, 3.46, 41.01], [-3.48, 4.18, 39.07], [-1.26, 0.44, 39.07], [-2.37, 1.16, 37.13], [-2.37, 3.46, 37.13], [-3.5, 4.15, 35.19], [-1.27, 0.46, 35.17], [-2.35, 1.15, 33.2], [-2.44, 3.48, 33.19], [-3.62, 4.07, 31.2], [-1.21, 0.36, 31.31], [-11.54, 7.44, 48.37], [-11.37, 0.55, 48.99], [-12.33, 1.17, 46.91], [-10.13, 6.5, 46.8], [-11.24, 7.22, 44.86], [-11.26, 0.45, 44.91], [-12.34, 1.16, 42.95], [-10.13, 6.49, 42.95], [-11.23, 7.21, 41.01], [-11.24, 0.44, 41.01], [-12.34, 1.16, 39.07], [-10.13, 6.49, 39.07], [-11.23, 7.21, 37.13], [-11.24, 0.44, 37.13], [-12.34, 1.18, 35.2], [-10.11, 6.52, 35.2], [-11.25, 7.3, 33.31], [-11.22, 0.51, 33.26], [-12.37, 1.25, 31.37], [-10.32, 6.76, 31.28], [-4.89, 7.44, 48.37], [-4.72, 0.55, 48.99], [-5.68, 1.17, 46.91], [-3.48, 6.5, 46.8], [-4.6, 7.22, 44.86], [-4.61, 0.45, 44.91], [-5.69, 1.16, 42.95], [-3.48, 6.49, 42.95], [-4.58, 7.21, 41.01], [-4.59, 0.44, 41.01], [-5.69, 1.16, 39.07], [-3.48, 6.49, 39.07], [-4.58, 7.21, 37.13], [-4.59, 0.44, 37.13], [-5.7, 1.16, 35.23], [-3.47, 6.46, 35.23], [-4.56, 7.17, 33.31], [-4.56, 0.38, 33.31], [-5.99, 1.16, 31.71], [-3.33, 6.46, 31.41], [-0.46, 4.41, 48.37], [-0.29, 6.6, 48.99], [-1.25, 7.22, 46.91], [-12.34, 3.48, 46.8], [-0.16, 4.2, 44.86], [-0.18, 6.51, 44.91], [-1.26, 7.21, 42.95], [-12.35, 3.46, 42.95], [-0.15, 4.18, 41.01], [-0.16, 6.49, 41.01], [-1.26, 7.21, 39.07], [-12.35, 3.46, 39.07], [-0.15, 4.18, 37.13], [-0.16, 6.49, 37.13], [-1.28, 7.23, 35.23], [-12.35, 3.47, 35.19], [-0.19, 4.14, 33.25], [-0.1, 6.43, 33.4], [-1.07, 7.15, 31.48], [-12.43, 3.56, 31.26], [-7.11, 4.41, 48.37], [-6.94, 6.6, 48.99], [-7.9, 7.22, 46.91], [-5.69, 3.48, 46.8], [-6.81, 4.2, 44.86], [-6.82, 6.51, 44.91], [-7.91, 7.21, 42.95], [-5.7, 3.46, 42.95], [-6.8, 4.18, 41.01], [-6.81, 6.49, 41.01], [-7.91, 7.21, 39.07], [-5.7, 3.46, 39.07], [-6.8, 4.18, 37.13], [-6.81, 6.49, 37.13], [-7.89, 7.22, 35.21], [-5.72, 3.46, 35.15], [-6.78, 4.15, 33.13], [-6.78, 6.47, 33.27], [-8.13, 7.4, 31.64], [-5.85, 3.35, 31.07]], "relaxed_positions_A": [[-5.54, 1.84, 7.01], [-7.76, 4.71, 7.63], [-5.54, 5.6, 9.16], [-7.75, 1.56, 8.75], [-5.53, 8.45, 9.36], [-5.54, 3.06, 10.6], [-7.76, 6.16, 11.19], [-7.76, 0.64, 11.75], [-5.54, 7.98, 12.69], [-7.76, 3.44, 12.72], [-5.54, 5.18, 13.54], [-5.54, 1.49, 14.39], [-7.76, 7.59, 14.83], [-7.76, 3.9, 15.68], [-5.54, 5.64, 16.5], [-7.76, 1.1, 16.53], [-5.54, 8.45, 17.35], [-5.54, 3.05, 18.2], [-7.76, 6.04, 18.63], [-7.76, 0.64, 19.48], [-5.54, 7.98, 20.3], [-7.76, 3.44, 20.33], [-5.54, 5.18, 21.15], [-5.54, 1.49, 22.0], [-7.76, 7.59, 22.44], [-7.76, 3.9, 23.29], [-5.54, 5.64, 24.11], [-7.95, 1.16, 24.31], [-5.68, 8.47, 24.83], [-5.85, 2.97, 25.65], [-7.85, 5.9, 26.28], [-7.78, 0.59, 27.63], [-5.67, 7.6, 27.58], [-7.33, 3.52, 28.15], [-4.89, 4.94, 28.6], [-7.55, 6.44, 29.47], [-1.1, 1.84, 7.01], [-3.32, 4.71, 7.63], [-1.11, 5.6, 9.16], [-3.32, 1.56, 8.75], [-1.1, 8.45, 9.36], [-1.11, 3.06, 10.6], [-3.32, 6.16, 11.19], [-3.32, 0.64, 11.75], [-1.11, 7.98, 12.69], [-3.32, 3.44, 12.72], [-1.11, 5.18, 13.54], [-1.11, 1.49, 14.39], [-3.32, 7.59, 14.83], [-3.32, 3.9, 15.68], [-1.11, 5.64, 16.5], [-3.32, 1.1, 16.53], [-1.11, 8.45, 17.35], [-1.11, 3.05, 18.2], [-3.32, 6.04, 18.63], [-3.32, 0.64, 19.48], [-1.11, 7.98, 20.3], [-3.32, 3.44, 20.33], [-1.11, 5.18, 21.15], [-1.11, 1.49, 22.0], [-3.32, 7.59, 22.44], [-3.32, 3.9, 23.29], [-1.11, 5.64, 24.11], [-3.29, 0.94, 24.04], [-0.9, 8.52, 25.34], [-0.76, 2.82, 25.8], [-3.27, 6.28, 26.01], [-3.76, 0.74, 27.15], [-1.37, -0.0, 28.54], [-3.32, 3.52, 26.83], [-2.0, 2.99, 29.38], [-3.93, 8.13, 29.9], [-9.97, 1.84, 7.01], [-12.19, 4.71, 7.63], [-9.97, 5.6, 9.16], [-12.19, 1.56, 8.75], [-9.97, 8.45, 9.36], [-9.97, 3.06, 10.6], [-12.19, 6.16, 11.19], [-12.19, 0.64, 11.75], [-9.97, 7.98, 12.69], [-12.19, 3.44, 12.72], [-9.97, 5.18, 13.54], [-9.97, 1.49, 14.39], [-12.19, 7.59, 14.83], [-12.19, 3.9, 15.68], [-9.97, 5.64, 16.5], [-12.19, 1.1, 16.53], [-9.97, 8.45, 17.35], [-9.97, 3.05, 18.2], [-12.19, 6.04, 18.63], [-12.19, 0.64, 19.48], [-9.97, 7.98, 20.3], [-12.19, 3.44, 20.33], [-9.97, 5.18, 21.15], [-9.97, 1.49, 22.0], [-12.19, 7.59, 22.44], [-12.19, 3.9, 23.29], [-9.97, 5.64, 24.11], [-12.09, 1.11, 24.08], [-10.1, 8.42, 25.32], [-10.02, 2.86, 25.7], [-11.99, 5.86, 26.36], [-11.77, 0.8, 28.84], [-10.06, 7.33, 28.19], [-12.63, 3.71, 28.28], [-9.94, 4.2, 29.02], [-0.16, 6.49, 29.27], [-9.32, 1.37, 48.4], [-9.15, 3.56, 49.02], [-10.11, 4.18, 46.94], [-7.9, 0.44, 46.83], [-9.02, 1.16, 44.89], [-9.03, 3.47, 44.94], [-10.12, 4.17, 42.98], [-7.91, 0.42, 42.98], [-9.01, 1.14, 41.04], [-9.02, 3.45, 41.04], [-10.12, 4.17, 39.1], [-7.91, 0.42, 39.1], [-9.01, 1.14, 37.16], [-9.02, 3.45, 37.16], [-10.12, 4.19, 35.21], [-7.91, 0.44, 35.2], [-8.98, 1.18, 33.23], [-9.02, 3.5, 33.24], [-10.31, 4.44, 31.51], [-8.09, 0.55, 31.17], [-2.67, 1.37, 48.4], [-2.5, 3.56, 49.02], [-3.46, 4.18, 46.94], [-1.26, 0.44, 46.83], [-2.37, 1.16, 44.89], [-2.39, 3.47, 44.94], [-3.47, 4.17, 42.98], [-1.26, 0.42, 42.98], [-2.36, 1.14, 41.04], [-2.37, 3.45, 41.04], [-3.47, 4.17, 39.1], [-1.26, 0.42, 39.1], [-2.36, 1.14, 37.16], [-2.37, 3.45, 37.16], [-3.48, 4.14, 35.21], [-1.27, 0.44, 35.21], [-2.35, 1.15, 33.24], [-2.43, 3.47, 33.2], [-3.6, 4.08, 31.19], [-1.2, 0.36, 31.35], [-11.54, 7.43, 48.4], [-11.37, 0.54, 49.02], [-12.32, 1.15, 46.94], [-10.12, 6.49, 46.83], [-11.24, 7.21, 44.89], [-11.25, 0.44, 44.94], [-12.33, 1.14, 42.98], [-10.12, 6.48, 42.98], [-11.23, 7.2, 41.04], [-11.23, 0.42, 41.04], [-12.33, 1.14, 39.1], [-10.12, 6.48, 39.1], [-11.23, 7.2, 37.16], [-11.23, 0.42, 37.16], [-12.34, 1.17, 35.23], [-10.11, 6.5, 35.22], [-11.24, 7.28, 33.33], [-11.21, 0.49, 33.29], [-12.35, 1.24, 31.39], [-10.32, 6.74, 31.29], [-4.89, 7.43, 48.4], [-4.72, 0.54, 49.02], [-5.68, 1.15, 46.94], [-3.47, 6.49, 46.83], [-4.59, 7.21, 44.89], [-4.6, 0.44, 44.94], [-5.69, 1.14, 42.98], [-3.48, 6.48, 42.98], [-4.58, 7.2, 41.04], [-4.58, 0.42, 41.04], [-5.69, 1.14, 39.1], [-3.48, 6.48, 39.1], [-4.58, 7.2, 37.16], [-4.58, 0.42, 37.16], [-5.69, 1.14, 35.24], [-3.47, 6.45, 35.25], [-4.55, 7.15, 33.31], [-4.56, 0.37, 33.33], [-5.97, 1.17, 31.71], [-3.34, 6.45, 31.41], [-0.46, 4.4, 48.4], [-0.29, 6.59, 49.02], [-1.24, 7.21, 46.94], [-12.34, 3.46, 46.83], [-0.16, 4.18, 44.89], [-0.17, 6.5, 44.94], [-1.25, 7.2, 42.98], [-12.34, 3.45, 42.98], [-0.15, 4.17, 41.04], [-0.15, 6.48, 41.04], [-1.25, 7.2, 39.1], [-12.34, 3.45, 39.1], [-0.15, 4.17, 37.16], [-0.15, 6.48, 37.16], [-1.28, 7.21, 35.25], [-12.35, 3.46, 35.21], [-0.18, 4.12, 33.26], [-0.09, 6.42, 33.41], [-1.08, 7.13, 31.48], [-12.43, 3.55, 31.26], [-7.1, 4.4, 48.4], [-6.93, 6.59, 49.02], [-7.89, 7.21, 46.94], [-5.69, 3.46, 46.83], [-6.81, 4.18, 44.89], [-6.82, 6.5, 44.94], [-7.9, 7.2, 42.98], [-5.69, 3.45, 42.98], [-6.79, 4.17, 41.04], [-6.8, 6.48, 41.04], [-7.9, 7.2, 39.1], [-5.69, 3.45, 39.1], [-6.79, 4.17, 37.16], [-6.8, 6.48, 37.16], [-7.88, 7.2, 35.22], [-5.71, 3.45, 35.18], [-6.78, 4.13, 33.16], [-6.78, 6.45, 33.28], [-8.12, 7.38, 31.63], [-5.85, 3.36, 31.08]], "largest_force_eV_per_A": 0.059}, "notes_on_the_results": {"warnings": ["The joined cell has next to no gap in r²SCAN, so the offsets depend on how the states there are filled.", "The joined cell has rearranged, moving an atom of Se in ThSe₂ by 2.4 Å, and another search could end elsewhere.", "The crystals have begun to react or mix, and the values include that. These atoms have lost at least half of their shortest bonds to their own crystal, and are bonded to the other: 1 Se of ThSe₂ (from Se to Ga)."]}, "run_times": ["structure search with the learned potential PET-MAD and D3 (228 atoms): 550 s on 16 vCPUs (AMD EPYC).", "r²SCAN+rVV10 potentials and edges of a bulk crystal in our DFT code, 2 runs (2 to 12 atoms): 3 to 7 s each on 16 vCPUs (AMD EPYC).", "HSE06 band edges of a bulk crystal in our DFT code, 2 runs (2 to 12 atoms): 8 to 12 s each on 16 vCPUs (AMD EPYC, Intel Xeon).", "r²SCAN+rVV10 relaxation of a slab in our DFT code, 3 runs (108 to 228 atoms): 94 to 792 s each on 16 vCPUs (AMD EPYC, Intel Xeon).", "r²SCAN+rVV10 single point of a slab in our DFT code (228 atoms): 325 s on 60 vCPUs (Intel Xeon).", "r²SCAN+rVV10 single point of a slab in our DFT code, 2 runs (108 to 120 atoms): 112 to 327 s each on 16 vCPUs (Intel Xeon)."]}